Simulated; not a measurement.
{"material": "P2₁ HfZrO₄(001) [ferroelectric hafnia (100)] on Fddd RuAl₂(101)", "family": "junctions of semiconductors and insulators", "design": {"substrate": "RuAl2", "film": "HfZrO4 P2_1", "fit": 1}, "method": "One abrupt interface between two stoichiometric slabs in vacuum, at 0 K, with the film strained to the substrate. Indices are on the axes of each space group's standard setting. Each crystal was relaxed beforehand in r²SCAN+rVV10 in VASP. The learned potential PET-MAD ranked its faces and endings, and with D3 chose the arrangement, and but for magnetic metals and some other magnets set the film's thinning and inner displacements and each slab's far face, which DFT holds as they are. r²SCAN+rVV10 in our DFT code (PAW, 480 eV, dipole correction) relaxed up to 6 Å on each side of the interface, and the same atoms of each slab alone, for up to three pairs of endings. The values are those of the pair with the highest work of separation less the cost of its two cuts, which is the potential's less what the bare slabs gain in DFT. Band edges are those of the unstrained bulk crystals in HSE06, plus any spin–orbit shift from r²SCAN in VASP, lined up by the atoms' potentials in each slab's middle, and followed to the interface along any field there.", "check_against_measurements": {"summary": "The valence offsets were compared with published measurements on 103 pairs, whatever face was measured, and the conduction offsets on 40, many of them derived from measured gaps. They were 0.91 and 0.93 eV off (root mean square). Half of the valence offsets were within 0.38 eV, but 19 missed by over 1 eV, and the worst by 3.9 eV. Sorted afterwards, those with a face that is said to be made neutral by a partly filled plane, or with a warning of a field, did no better than predicting no change, and those with a gap of over 6 eV were about 1.2 eV off. The work and the dipole are unchecked. About a fifth of the library was added after this comparison: most of its magnets, ordered alloys and semimetals, every crystal of over 24 atoms, and those with Pr, Nd or a noble gas.", "properties": {"valence offset": {"bar": "missed, with a mean error in a change of 0.92 eV, against a bar of 0.35 and 1.76 for predicting no change", "least_change_taken_as_resolved": "0.95 eV"}, "conduction offset": {"bar": "missed, with a mean error in a change of 0.70 eV, against a bar of 0.35 and 1.42 for predicting no change", "least_change_taken_as_resolved": "0.95 eV"}}}, "warnings": ["Under this face, HfZrO₄'s ordered cell has planes with unlike shares of Hf and Zr, where a random alloy's are alike. So its bare levels and the values belong to this ordering and ending, and needn't be the alloy's.", "HfZrO₄ is a small ordered cell, which stands for a crystal whose mixed atoms are usually disordered. Its gap and band edges may differ from a random one's by a few tenths of an eV.", "Nothing tests how far the two crystals would react in time, or whether this interface could be grown. Other faces, endings or oxygen contents can give very different values."], "caution": "Some of these results are doubtful; see the notes after them.", "substrate": {"formula": "RuAl2", "space_group": "Fddd", "lattice_lengths_A": [4.699, 7.963, 8.772], "face": "(101)", "cells_in_the_ending": 1, "outer_planes_before_relaxing": "Ru₂Al₄, Ru₂Al₄ at 2.1 Å", "on_the_relaxed_bare_face": "each element's outermost atom lies at a depth of 0.0 Å for Al and 0.3 Å for Ru", "hse06_gap_eV": 0.59, "r2scan_rvv10_gap_without_spin_orbit_coupling_eV": 0.18, "spin_orbit_coupling_included": true, "bare_ionisation_energy_eV": 4.56, "bare_electron_affinity_eV": 3.96}, "film": {"formula": "HfZrO4", "space_group": "P2_1", "lattice_lengths_A": [5.039, 5.06, 5.247], "face": "(001)", "cells_in_the_ending": 1, "outer_planes_before_relaxing": "O, O at 0.5 Å, Zr at 1.1 Å, Zr at 1.4 Å (the cut goes through a plane of O₂, and leaves it partly filled, with O)", "on_the_relaxed_bare_face": "each element's outermost atom lies at a depth of 0.0 Å for O, 0.9 Å for Zr and 3.5 Å for Hf", "note": "The lattice lengths are the unstrained crystal's, and the bare levels the strained film's.", "hse06_gap_eV": 5.72, "r2scan_rvv10_gap_without_spin_orbit_coupling_eV": 4.6, "spin_orbit_coupling_included": true, "bare_ionisation_energy_eV": 8.66, "bare_electron_affinity_eV": 2.94}, "fit": "3 cells of HfZrO₄(001) on 2 of RuAl₂(101), with [100] along [10-1], in 79.2 Å² and 276 atoms; the film is strained by +4.9% and −1.3% in the plane and −0.6% along its normal", "values": {"valence_offset_eV": -4.54, "conduction_offset_eV": 0.59, "work_of_separation_J_per_m2": 1.63, "shortest_distance_across_A": 1.82, "interface_dipole_eV": -0.44, "alignment": "straddling (type I), with the lower conduction edge in RuAl₂ and the higher valence edge in RuAl₂"}, "standard_errors": {"valence_offset_eV": 0.09, "conduction_offset_eV": 0.09, "interface_dipole_eV": 0.13}, "definitions": {"valence_offset_eV": "The film's valence edge less the substrate's.", "conduction_offset_eV": "The film's conduction edge less the substrate's.", "work_of_separation_J_per_m2": "The energy to part the interface into two relaxed slabs, with the film still strained.", "shortest_distance_across_A": "The shortest distance between an atom of the substrate and one of the film.", "interface_dipole_eV": "How far joining raises the film's levels against the substrate's, from where a common vacuum level puts them.", "standard_errors": "Rough allowances for tied endings, a field in a slab, charge in r²SCAN's bands or a semimetal's gap on the k-mesh. They aren't statistical, and leave out the method's own error."}, "search": ["the learned potential PET-MAD, with D3's dispersion, relaxed 32 placings of 2 pairs of endings, and has a work of separation of 1.93 J/m² for this one", "RuAl₂ ends, before relaxing and in one cell of its face, in Ru₂Al₄, Ru₂Al₄ at 2.1 Å", "HfZrO₄ ends, before relaxing and in one cell of its face, in O, O at 0.5 Å, Zr at 1.1 Å, Zr at 1.4 Å (the cut goes through a plane of O₂, and leaves it partly filled, with O)", "HfZrO₄'s indices are on its ordered cell's axes, and its (001) is the (100) face of its parent ferroelectric hafnia", "HfZrO₄ is chiral, and the search may have laid it in either hand"], "other_endings": ["in the same DFT with HfZrO₄ ending in O, O at 0.5 Å, Hf at 1.0 Å, Hf at 1.4 Å (the cut goes through a plane of O₂, and leaves it partly filled, with O), which ranks 0.00 J/m² behind: valence offset −4.36 eV, conduction offset +0.76 eV, dipole −0.19 eV and work of separation 1.62 J/m², with a bare ionisation energy of 8.73 eV for HfZrO₄ and O–Al nearest across (its joined cell's furthest atom, of O, moved 0.78 Å; less sure, for a field in a slab, next to no gap in the joined cell and states deep in a bare slab's gap)", "another pair of endings ties with the first, in this ranking or in the potential's alone, so its values could have come first"], "bonding": "shortest distance across 1.82 Å (O–Al, the film's atom first); contacts within 1.17 times their covalent radii and 0.7 Å of both atoms' shortest: O–Al 7.6 per nm² at 1.82–2.08 Å, O–Ru 3.8 per nm² at 2.18–2.30 Å, Zr–Ru 2.5 per nm² at 2.77–3.39 Å, Zr–Al 3.8 per nm² at 3.12–3.37 Å", "structure": {"cell_A": [[4.976, 0.0, 0.0], [0.0, 15.925, 0.0], [0.0, 0.0, 56.0]], "symbols": "Ru Ru Al Al Al Al Ru Ru Al Al Al Al Ru Ru Al Al Al Al Ru Ru Al Al Al Al Ru Ru Al Al Al Al Ru Ru Al Al Al Al Ru Ru Al Al Al Al Ru Ru Al Al Al Al Ru Ru Al Al Al Al Ru Ru Al Al Al Al Ru Ru Al Al Al Al Ru Ru Al Al Al Al Ru Ru Al Al Al Al Ru Ru Al Al Al Al Ru Ru Al Al Al Al Ru Ru Al Al Al Al Ru Ru Al Al Al Al Ru Ru Al Al Al Al Ru Ru Al Al Al Al Ru Ru Al Al Al Al Ru Ru Al Al Al Al Ru Ru Al Al Al Al O O Hf Hf O O O O Zr Zr O O O O Hf Hf O O O O Zr Zr O O O O Hf Hf O O O O Zr Zr O O O O Hf Hf O O O O Zr Zr O O O O Hf Hf O O O O Zr Zr O O O O Hf Hf O O O O Zr Zr O O O O Hf Hf O O O O Zr Zr O O O O Hf Hf O O O O Zr Zr O O O O Hf Hf O O O O Zr Zr O O O O Hf Hf O O O O Zr Zr O O O O Hf Hf O O O O Zr Zr O O O O Hf Hf O O O O Zr Zr O O", "substrate_atoms": 132, "positions_from_the_learned_potential_A": [[3.59, 5.94, 6.88], [1.1, 4.01, 6.88], [3.57, 3.38, 6.54], [1.08, 6.58, 6.54], [3.67, 0.45, 6.67], [1.19, 1.53, 6.68], [2.51, 1.97, 8.82], [0.03, 0.02, 8.82], [2.47, 7.29, 8.73], [4.96, 2.66, 8.73], [2.56, 4.58, 8.79], [0.07, 5.37, 8.79], [1.41, 5.97, 10.88], [3.9, 3.98, 10.88], [1.4, 3.33, 10.83], [3.89, 6.62, 10.83], [1.45, 0.63, 10.84], [3.93, 1.36, 10.84], [0.3, 1.99, 12.92], [2.79, 0.0, 12.92], [0.3, 7.33, 12.92], [2.79, 2.62, 12.92], [0.3, 4.61, 12.92], [2.79, 5.34, 12.92], [4.17, 5.97, 14.99], [1.68, 3.98, 14.99], [4.17, 3.35, 14.99], [1.68, 6.6, 14.99], [4.17, 0.63, 14.99], [1.68, 1.36, 14.99], [3.06, 1.99, 17.06], [0.57, 0.0, 17.06], [3.06, 7.33, 17.06], [0.57, 2.62, 17.06], [3.06, 4.61, 17.06], [0.57, 5.34, 17.06], [1.95, 5.97, 19.13], [4.44, 3.98, 19.13], [1.95, 3.35, 19.13], [4.44, 6.6, 19.13], [1.95, 0.63, 19.13], [4.44, 1.36, 19.13], [0.84, 1.99, 21.2], [3.33, 0.0, 21.2], [0.84, 7.33, 21.2], [3.33, 2.62, 21.2], [0.84, 4.61, 21.2], [3.33, 5.34, 21.2], [4.72, 5.98, 23.26], [2.23, 3.98, 23.25], [4.72, 3.34, 23.27], [2.23, 6.62, 23.27], [4.67, 0.63, 23.27], [2.19, 1.36, 23.27], [3.59, 1.98, 25.3], [1.1, 0.03, 25.33], [3.59, 7.35, 25.35], [1.15, 2.64, 25.37], [3.64, 4.6, 25.33], [1.17, 5.27, 25.27], [2.58, 5.94, 27.27], [0.05, 3.95, 27.35], [2.55, 3.33, 27.52], [0.1, 6.46, 27.25], [2.43, 0.5, 27.37], [4.89, 1.43, 27.3], [3.59, 13.9, 6.88], [1.1, 11.97, 6.88], [3.57, 11.34, 6.54], [1.08, 14.54, 6.54], [3.67, 8.42, 6.67], [1.19, 9.49, 6.68], [2.51, 9.93, 8.82], [0.03, 7.98, 8.82], [2.47, 15.25, 8.73], [4.96, 10.62, 8.73], [2.56, 12.54, 8.79], [0.07, 13.33, 8.79], [1.41, 13.93, 10.88], [3.9, 11.94, 10.88], [1.4, 11.3, 10.83], [3.89, 14.58, 10.83], [1.45, 8.59, 10.84], [3.93, 9.33, 10.84], [0.3, 9.95, 12.92], [2.79, 7.96, 12.92], [0.3, 15.29, 12.92], [2.79, 10.58, 12.92], [0.3, 12.57, 12.92], [2.79, 13.3, 12.92], [4.17, 13.93, 14.99], [1.68, 11.94, 14.99], [4.17, 11.31, 14.99], [1.68, 14.56, 14.99], [4.17, 8.59, 14.99], [1.68, 9.32, 14.99], [3.06, 9.95, 17.06], [0.57, 7.96, 17.06], [3.06, 15.29, 17.06], [0.57, 10.58, 17.06], [3.06, 12.57, 17.06], [0.57, 13.3, 17.06], [1.95, 13.93, 19.13], [4.44, 11.94, 19.13], [1.95, 11.31, 19.13], [4.44, 14.56, 19.13], [1.95, 8.59, 19.13], [4.44, 9.32, 19.13], [0.84, 9.95, 21.2], [3.33, 7.96, 21.2], [0.84, 15.29, 21.2], [3.33, 10.58, 21.2], [0.84, 12.57, 21.2], [3.33, 13.3, 21.2], [4.7, 13.94, 23.25], [2.2, 11.94, 23.24], [4.69, 11.32, 23.26], [2.22, 14.57, 23.28], [4.72, 8.59, 23.3], [2.23, 9.33, 23.29], [3.59, 9.94, 25.36], [1.11, 7.99, 25.4], [3.64, 15.25, 25.4], [1.1, 10.64, 25.32], [3.5, 12.56, 25.29], [1.04, 13.37, 25.34], [2.45, 13.94, 27.32], [4.96, 12.05, 27.14], [2.4, 11.32, 27.48], [0.0, 14.62, 27.7], [2.5, 8.53, 27.48], [0.06, 9.62, 27.49], [2.05, 4.64, 49.46], [4.58, 1.89, 49.26], [3.25, 3.32, 48.58], [0.82, 0.57, 48.38], [4.63, 4.38, 47.63], [2.19, 1.91, 47.61], [2.19, 4.43, 46.84], [4.93, 1.37, 46.54], [1.24, 2.87, 45.89], [3.64, 0.06, 45.68], [4.55, 3.64, 45.04], [2.25, 1.49, 44.7], [2.23, 4.11, 44.3], [4.57, 0.9, 43.87], [3.55, 2.78, 43.34], [1.26, 0.12, 42.99], [0.24, 3.56, 42.47], [2.6, 1.46, 41.97], [2.6, 4.12, 41.78], [0.27, 0.89, 41.27], [1.24, 2.79, 40.73], [3.57, 0.14, 40.39], [4.54, 3.54, 39.86], [2.22, 1.46, 39.35], [2.21, 4.11, 39.15], [4.57, 0.9, 38.65], [3.56, 2.78, 38.13], [1.26, 0.12, 37.78], [0.24, 3.56, 37.26], [2.6, 1.46, 36.76], [2.6, 4.12, 36.57], [0.27, 0.89, 36.06], [1.25, 2.79, 35.52], [3.57, 0.14, 35.18], [4.54, 3.54, 34.64], [2.23, 1.45, 34.13], [2.23, 4.12, 33.79], [4.6, 0.93, 33.42], [3.59, 2.72, 32.94], [1.27, 0.14, 32.55], [0.08, 3.69, 31.98], [2.55, 1.56, 31.53], [2.3, 4.31, 30.95], [0.21, 1.07, 30.83], [1.05, 2.83, 30.17], [3.58, 0.25, 29.99], [4.54, 3.92, 29.44], [2.41, 1.71, 28.85], [2.05, 15.25, 49.46], [4.58, 12.51, 49.26], [3.25, 13.94, 48.58], [0.82, 11.19, 48.38], [4.63, 14.99, 47.63], [2.19, 12.53, 47.61], [2.19, 15.04, 46.84], [4.93, 11.98, 46.54], [1.24, 13.48, 45.89], [3.64, 10.68, 45.68], [4.55, 14.26, 45.04], [2.25, 12.1, 44.7], [2.23, 14.73, 44.3], [4.57, 11.52, 43.87], [3.55, 13.39, 43.34], [1.26, 10.74, 42.99], [0.24, 14.18, 42.47], [2.6, 12.08, 41.97], [2.6, 14.73, 41.78], [0.27, 11.51, 41.27], [1.24, 13.41, 40.73], [3.57, 10.76, 40.39], [4.54, 14.16, 39.86], [2.22, 12.08, 39.35], [2.21, 14.73, 39.15], [4.57, 11.52, 38.65], [3.56, 13.39, 38.13], [1.26, 10.74, 37.78], [0.24, 14.18, 37.26], [2.6, 12.08, 36.76], [2.6, 14.73, 36.57], [0.27, 11.51, 36.06], [1.25, 13.41, 35.52], [3.57, 10.76, 35.18], [4.54, 14.16, 34.64], [2.25, 12.08, 34.13], [2.24, 14.76, 33.86], [4.61, 11.6, 33.42], [3.62, 13.43, 32.92], [1.3, 10.83, 32.6], [0.25, 14.25, 32.02], [2.64, 12.13, 31.59], [2.56, 14.82, 31.18], [0.36, 11.63, 30.75], [1.33, 13.4, 30.2], [3.68, 10.78, 30.11], [4.83, 14.61, 29.53], [2.8, 12.34, 29.04], [2.05, 9.95, 49.46], [4.58, 7.2, 49.26], [3.25, 8.63, 48.58], [0.82, 5.88, 48.38], [4.63, 9.69, 47.63], [2.19, 7.22, 47.61], [2.19, 9.74, 46.84], [4.93, 6.68, 46.54], [1.24, 8.17, 45.89], [3.64, 5.37, 45.68], [4.55, 8.95, 45.04], [2.25, 6.8, 44.7], [2.23, 9.42, 44.3], [4.57, 6.21, 43.87], [3.55, 8.08, 43.34], [1.26, 5.43, 42.99], [0.24, 8.87, 42.47], [2.6, 6.77, 41.97], [2.6, 9.43, 41.78], [0.27, 6.2, 41.27], [1.24, 8.1, 40.73], [3.57, 5.45, 40.39], [4.54, 8.85, 39.86], [2.22, 6.77, 39.35], [2.21, 9.42, 39.15], [4.57, 6.21, 38.65], [3.56, 8.08, 38.13], [1.26, 5.43, 37.78], [0.24, 8.87, 37.26], [2.6, 6.77, 36.76], [2.6, 9.43, 36.57], [0.27, 6.2, 36.06], [1.25, 8.1, 35.52], [3.57, 5.45, 35.18], [4.54, 8.85, 34.64], [2.24, 6.77, 34.14], [2.2, 9.44, 33.88], [4.6, 6.29, 33.4], [3.55, 8.09, 32.95], [1.21, 5.42, 32.52], [0.08, 9.1, 31.97], [2.49, 6.84, 31.58], [2.52, 9.51, 31.24], [0.14, 6.41, 30.73], [1.14, 8.15, 30.41], [3.45, 5.6, 29.88], [4.75, 9.13, 29.24], [2.45, 7.38, 28.99]], "relaxed_positions_A": [[3.59, 5.94, 6.88], [1.1, 4.01, 6.88], [3.57, 3.38, 6.54], [1.08, 6.58, 6.54], [3.67, 0.45, 6.67], [1.19, 1.53, 6.68], [2.51, 1.97, 8.82], [0.03, 0.02, 8.82], [2.47, 7.29, 8.73], [4.96, 2.66, 8.73], [2.56, 4.58, 8.79], [0.07, 5.37, 8.79], [1.41, 5.97, 10.88], [3.9, 3.98, 10.88], [1.4, 3.33, 10.83], [3.89, 6.62, 10.83], [1.45, 0.63, 10.84], [3.93, 1.36, 10.84], [0.3, 1.99, 12.92], [2.79, 0.0, 12.92], [0.3, 7.33, 12.92], [2.79, 2.62, 12.92], [0.3, 4.61, 12.92], [2.79, 5.34, 12.92], [4.17, 5.97, 14.99], [1.68, 3.98, 14.99], [4.17, 3.35, 14.99], [1.68, 6.6, 14.99], [4.17, 0.63, 14.99], [1.68, 1.36, 14.99], [3.06, 1.99, 17.06], [0.57, 0.0, 17.06], [3.06, 7.33, 17.06], [0.57, 2.62, 17.06], [3.06, 4.61, 17.06], [0.57, 5.34, 17.06], [1.95, 5.97, 19.13], [4.44, 3.98, 19.13], [1.95, 3.35, 19.13], [4.44, 6.6, 19.13], [1.95, 0.63, 19.13], [4.44, 1.36, 19.13], [0.84, 1.99, 21.2], [3.33, 0.0, 21.2], [0.84, 7.33, 21.2], [3.33, 2.62, 21.2], [0.84, 4.61, 21.2], [3.33, 5.34, 21.2], [4.73, 5.98, 23.28], [2.24, 3.98, 23.25], [4.74, 3.32, 23.27], [2.24, 6.62, 23.27], [4.68, 0.61, 23.28], [2.2, 1.36, 23.27], [3.6, 1.96, 25.32], [1.13, 0.01, 25.32], [3.61, 7.34, 25.37], [1.15, 2.61, 25.39], [3.67, 4.58, 25.33], [1.21, 5.25, 25.27], [2.65, 5.89, 27.26], [0.09, 3.93, 27.36], [2.59, 3.31, 27.48], [0.14, 6.43, 27.22], [2.43, 0.47, 27.38], [4.89, 1.4, 27.33], [3.59, 13.9, 6.88], [1.1, 11.97, 6.88], [3.57, 11.34, 6.54], [1.08, 14.54, 6.54], [3.67, 8.42, 6.67], [1.19, 9.49, 6.68], [2.51, 9.93, 8.82], [0.03, 7.98, 8.82], [2.47, 15.25, 8.73], [4.96, 10.62, 8.73], [2.56, 12.54, 8.79], [0.07, 13.33, 8.79], [1.41, 13.93, 10.88], [3.9, 11.94, 10.88], [1.4, 11.3, 10.83], [3.89, 14.58, 10.83], [1.45, 8.59, 10.84], [3.93, 9.33, 10.84], [0.3, 9.95, 12.92], [2.79, 7.96, 12.92], [0.3, 15.29, 12.92], [2.79, 10.58, 12.92], [0.3, 12.57, 12.92], [2.79, 13.3, 12.92], [4.17, 13.93, 14.99], [1.68, 11.94, 14.99], [4.17, 11.31, 14.99], [1.68, 14.56, 14.99], [4.17, 8.59, 14.99], [1.68, 9.32, 14.99], [3.06, 9.95, 17.06], [0.57, 7.96, 17.06], [3.06, 15.29, 17.06], [0.57, 10.58, 17.06], [3.06, 12.57, 17.06], [0.57, 13.3, 17.06], [1.95, 13.93, 19.13], [4.44, 11.94, 19.13], [1.95, 11.31, 19.13], [4.44, 14.56, 19.13], [1.95, 8.59, 19.13], [4.44, 9.32, 19.13], [0.84, 9.95, 21.2], [3.33, 7.96, 21.2], [0.84, 15.29, 21.2], [3.33, 10.58, 21.2], [0.84, 12.57, 21.2], [3.33, 13.3, 21.2], [4.7, 13.93, 23.26], [2.2, 11.93, 23.26], [4.69, 11.3, 23.26], [2.23, 14.57, 23.29], [4.72, 8.58, 23.31], [2.23, 9.33, 23.29], [3.59, 9.92, 25.4], [1.13, 7.97, 25.43], [3.67, 15.22, 25.41], [1.1, 10.65, 25.33], [3.49, 12.52, 25.31], [1.03, 13.37, 25.37], [2.49, 13.91, 27.36], [4.95, 12.05, 27.19], [2.38, 11.3, 27.5], [0.06, 14.66, 27.7], [2.54, 8.51, 27.53], [0.12, 9.6, 27.49], [2.06, 4.73, 49.41], [4.59, 1.99, 49.21], [3.26, 3.42, 48.53], [0.83, 0.67, 48.33], [4.64, 4.47, 47.58], [2.2, 2.01, 47.56], [2.2, 4.52, 46.79], [4.94, 1.46, 46.49], [1.25, 2.96, 45.84], [3.65, 0.16, 45.64], [4.56, 3.74, 44.99], [2.26, 1.58, 44.65], [2.24, 4.21, 44.25], [4.58, 1.0, 43.82], [3.56, 2.87, 43.3], [1.27, 0.22, 42.95], [0.25, 3.66, 42.42], [2.61, 1.56, 41.93], [2.6, 4.21, 41.73], [0.28, 0.98, 41.22], [1.25, 2.89, 40.69], [3.58, 0.23, 40.34], [4.55, 3.63, 39.81], [2.23, 1.56, 39.3], [2.22, 4.21, 39.1], [4.58, 1.0, 38.61], [3.57, 2.87, 38.08], [1.27, 0.22, 37.73], [0.25, 3.66, 37.21], [2.61, 1.56, 36.71], [2.61, 4.21, 36.52], [0.28, 0.98, 36.01], [1.26, 2.89, 35.47], [3.58, 0.23, 35.13], [4.55, 3.63, 34.6], [2.23, 1.55, 34.12], [2.23, 4.22, 33.8], [4.6, 1.01, 33.39], [3.57, 2.83, 32.86], [1.27, 0.21, 32.49], [0.11, 3.76, 31.98], [2.59, 1.58, 31.52], [2.37, 4.31, 31.04], [0.26, 1.11, 30.81], [1.1, 2.87, 30.12], [3.63, 0.29, 29.97], [4.5, 3.84, 29.46], [2.43, 1.72, 28.82], [2.06, 15.35, 49.41], [4.59, 12.61, 49.21], [3.26, 14.03, 48.53], [0.83, 11.29, 48.33], [4.64, 15.09, 47.58], [2.2, 12.63, 47.56], [2.2, 15.14, 46.79], [4.94, 12.08, 46.49], [1.25, 13.58, 45.84], [3.65, 10.78, 45.64], [4.56, 14.36, 44.99], [2.26, 12.2, 44.65], [2.24, 14.83, 44.25], [4.58, 11.61, 43.82], [3.56, 13.49, 43.3], [1.27, 10.83, 42.95], [0.25, 14.27, 42.42], [2.61, 12.17, 41.93], [2.6, 14.83, 41.73], [0.28, 11.6, 41.22], [1.25, 13.5, 40.69], [3.58, 10.85, 40.34], [4.55, 14.25, 39.81], [2.23, 12.17, 39.3], [2.22, 14.82, 39.1], [4.58, 11.61, 38.61], [3.57, 13.49, 38.08], [1.27, 10.83, 37.73], [0.25, 14.27, 37.21], [2.61, 12.17, 36.71], [2.61, 14.83, 36.52], [0.28, 11.6, 36.01], [1.26, 13.5, 35.47], [3.58, 10.85, 35.13], [4.55, 14.25, 34.6], [2.24, 12.17, 34.12], [2.24, 14.85, 33.85], [4.6, 11.66, 33.39], [3.61, 13.53, 32.85], [1.28, 10.9, 32.54], [0.26, 14.31, 32.01], [2.67, 12.16, 31.58], [2.58, 14.84, 31.17], [0.42, 11.63, 30.68], [1.38, 13.44, 30.14], [3.69, 10.78, 30.08], [4.83, 14.6, 29.5], [2.88, 12.36, 29.01], [2.06, 10.04, 49.41], [4.59, 7.3, 49.21], [3.26, 8.73, 48.53], [0.83, 5.98, 48.33], [4.64, 9.78, 47.58], [2.2, 7.32, 47.56], [2.2, 9.83, 46.79], [4.94, 6.77, 46.49], [1.25, 8.27, 45.84], [3.65, 5.47, 45.64], [4.56, 9.05, 44.99], [2.26, 6.89, 44.65], [2.24, 9.52, 44.25], [4.58, 6.3, 43.82], [3.56, 8.18, 43.3], [1.27, 5.53, 42.95], [0.25, 8.96, 42.42], [2.61, 6.87, 41.93], [2.6, 9.52, 41.73], [0.28, 6.29, 41.22], [1.25, 8.2, 40.69], [3.58, 5.54, 40.34], [4.55, 8.94, 39.81], [2.23, 6.86, 39.3], [2.22, 9.52, 39.1], [4.58, 6.3, 38.61], [3.57, 8.18, 38.08], [1.27, 5.53, 37.73], [0.25, 8.96, 37.21], [2.61, 6.87, 36.71], [2.61, 9.52, 36.52], [0.28, 6.29, 36.01], [1.26, 8.2, 35.47], [3.58, 5.54, 35.13], [4.55, 8.94, 34.6], [2.24, 6.87, 34.14], [2.2, 9.53, 33.86], [4.59, 6.37, 33.37], [3.54, 8.18, 32.88], [1.21, 5.5, 32.47], [0.09, 9.16, 31.93], [2.51, 6.9, 31.58], [2.53, 9.53, 31.27], [0.19, 6.43, 30.68], [1.2, 8.22, 30.31], [3.5, 5.59, 29.88], [4.64, 9.08, 29.2], [2.47, 7.29, 29.0]], "largest_force_eV_per_A": 0.07}, "notes_on_the_results": {"warnings": ["The slab of RuAl₂ carries a field, by which its levels are put 0.14 eV lower at the interface than in its middle. The values are less sure for that.", "Alone, the slab of RuAl₂ has states deep in its gap, as a face that isn't fully reconstructed does. Its bare levels, the dipole and the work may therefore be far from a real surface's, and so may the line-up where the crystals hardly bond.", "HfZrO₄'s bare levels, and so the dipole, are those of its partly filled plane, and may be far from a real surface's. So may the line-up, where the crystals hardly bond.", "The joined cell has next to no gap in r²SCAN, so the offsets depend on how the states there are filled."]}, "run_times": ["structure search with the learned potential PET-MAD and D3 (276 atoms): 439 s on 16 vCPUs (Intel Xeon).", "r²SCAN+rVV10 potentials and edges of a bulk crystal in our DFT code, 2 runs (6 to 12 atoms): 6 to 9 s each on 16 vCPUs (AMD EPYC).", "HSE06 band edges of a bulk crystal in our DFT code, 2 runs (6 to 12 atoms): 12 to 15 s each on 16 vCPUs (Intel Xeon).", "r²SCAN+rVV10 relaxation of a slab in our DFT code, 5 runs (132 to 276 atoms): 212 to 3,758 s each on 16 vCPUs (AMD EPYC, Intel Xeon).", "r²SCAN+rVV10 single point of a slab in our DFT code, 5 runs (132 to 276 atoms): 60 to 1,393 s each on 16 vCPUs (AMD EPYC, Intel Xeon)."]}